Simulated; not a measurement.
{"material": "amorphous Mg₅₀Si₅₀ oxynitride with 36% N", "family": "silicate, aluminate and oxynitride glasses", "design": {"Al": 0, "Mg": 50, "Sr": 0, "La": 0, "Y": 0, "Sc": 0, "Ta": 0, "Ti": 0, "nitrogen": 36}, "nominal_atomic_percent": {"Mg": 22.02, "Si": 22.02, "O": 35.82, "N": 20.15}, "method": "One small cell of this glass, which a learned potential quenched from the melt. r²SCAN in the DFT code relaxed the atoms without spin, in a cell whose volume the potential had set, and HSE06 was run on the result. A gap lies between a cell's highest filled and lowest empty levels at Γ, so tail and defect states count. The formation energy is from the elements' crystals and O₂ and N₂ molecules, with no correction. The quench is many orders of magnitude faster than any real melt's, and the glass has no hydrogen or pores, so a deposited film may be denser or lighter. This composition may crystallise, unmix or lose nitrogen when it is really melted.", "check_against_measurements": "None of these values has been checked against measurements.", "atoms_in_the_cell": {"Mg": 17, "N": 16, "O": 29, "Si": 18}, "shows_crystalline_order": false, "formation_energy_ev_per_atom": -2.243, "r2scan_gap_ev": 2.997, "hse06_gap_ev": 3.858, "relaxation": {"converged": true, "steps": 5, "energy_change_ev": -0.102, "largest_force_left_ev_per_angstrom": 0.033}, "structure_from_the_learned_potential": {"cubic_cell_side_angstrom": 9.847, "positions_angstrom": {"Mg": [[2.189, 8.604, 8.766], [4.498, 0.972, 7.967], [8.085, 2.117, 2.95], [3.783, 3.386, 2.906], [4.196, 0.604, 1.786], [2.328, 0.261, 4.726], [5.613, 3.364, 0.496], [1.009, 7.117, 4.422], [6.842, 9.118, 5.906], [6.643, 5.785, 7.574], [1.365, 3.807, 5.009], [7.238, 8.994, 2.604], [5.705, 7.886, 0.37], [9.014, 2.879, 9.604], [0.206, 0.224, 0.951], [1.177, 2.025, 7.441], [7.246, 2.139, 7.105]], "N": [[3.712, 6.136, 6.819], [8.682, 5.534, 7.912], [8.482, 0.172, 6.63], [1.094, 3.134, 0.464], [6.912, 4.99, 3.831], [1.424, 6.741, 8.391], [6.016, 9.817, 1.0], [4.718, 6.657, 4.041], [4.913, 4.838, 1.804], [1.43, 4.203, 7.116], [3.574, 8.636, 5.538], [9.283, 4.475, 5.268], [8.503, 0.785, 9.427], [3.281, 4.635, 9.26], [3.747, 7.207, 0.739], [5.823, 9.39, 4.085]], "O": [[0.868, 1.523, 5.455], [0.098, 1.555, 2.32], [9.042, 8.61, 1.821], [2.919, 2.024, 8.453], [6.527, 7.157, 2.1], [2.211, 5.631, 4.63], [4.048, 8.842, 8.151], [3.424, 8.857, 2.893], [8.885, 8.1, 8.622], [9.439, 6.267, 0.583], [5.951, 7.61, 6.779], [8.317, 0.545, 4.106], [9.196, 6.43, 3.336], [2.068, 9.313, 0.814], [3.796, 2.44, 1.037], [9.047, 2.915, 7.61], [5.56, 1.104, 6.249], [6.513, 3.984, 6.461], [0.881, 0.133, 8.176], [0.637, 8.957, 4.812], [9.185, 3.914, 2.636], [1.884, 3.384, 3.161], [5.686, 5.956, 9.312], [6.068, 1.911, 8.824], [4.445, 4.205, 4.793], [7.286, 2.478, 1.117], [3.934, 1.475, 3.891], [6.314, 2.444, 4.187], [1.407, 7.249, 2.344]], "Si": [[2.703, 3.048, 9.72], [4.306, 5.67, 0.368], [9.522, 4.41, 6.964], [9.118, 9.66, 8.164], [4.301, 7.824, 6.87], [9.487, 0.355, 5.227], [4.471, 8.336, 4.142], [3.731, 5.724, 5.122], [5.363, 1.106, 4.614], [6.101, 3.953, 4.919], [2.673, 8.038, 1.639], [5.787, 5.929, 2.844], [2.393, 5.425, 7.88], [9.624, 6.622, 8.779], [9.643, 7.143, 1.9], [0.728, 3.023, 2.118], [8.63, 4.949, 3.839], [6.947, 1.089, 0.181]]}}, "structure_relaxed_by_dft": {"cubic_cell_side_angstrom": 9.847, "positions_angstrom": {"Mg": [[2.187, 8.609, 8.763], [4.506, 0.966, 7.959], [8.093, 2.123, 2.948], [3.777, 3.421, 2.884], [4.179, 0.606, 1.768], [2.296, 0.212, 4.731], [5.614, 3.379, 0.468], [0.998, 7.094, 4.457], [6.846, 9.128, 5.902], [6.633, 5.802, 7.584], [1.379, 3.81, 5.008], [7.219, 8.976, 2.589], [5.698, 7.888, 0.351], [9.028, 2.895, 9.568], [0.216, 0.236, 0.975], [1.173, 2.032, 7.444], [7.264, 2.112, 7.096]], "N": [[3.729, 6.144, 6.825], [8.684, 5.529, 7.916], [8.475, 0.187, 6.653], [1.1, 3.069, 0.461], [6.905, 4.985, 3.828], [1.433, 6.748, 8.375], [6.018, 9.83, 0.995], [4.726, 6.664, 4.038], [4.921, 4.844, 1.792], [1.427, 4.211, 7.106], [3.576, 8.638, 5.547], [9.292, 4.459, 5.258], [8.528, 0.797, 9.445], [3.287, 4.632, 9.262], [3.743, 7.213, 0.755], [5.819, 9.387, 4.071]], "O": [[0.879, 1.503, 5.466], [0.086, 1.554, 2.359], [9.035, 8.618, 1.843], [2.926, 2.017, 8.448], [6.532, 7.153, 2.09], [2.224, 5.625, 4.636], [4.055, 8.832, 8.155], [3.411, 8.868, 2.908], [8.913, 8.11, 8.646], [9.459, 6.281, 0.583], [5.967, 7.63, 6.79], [8.31, 0.566, 4.125], [9.177, 6.43, 3.34], [2.078, 9.317, 0.826], [3.801, 2.446, 1.032], [9.055, 2.909, 7.583], [5.552, 1.087, 6.234], [6.51, 3.954, 6.455], [0.889, 0.14, 8.173], [0.602, 8.933, 4.837], [9.174, 3.906, 2.62], [1.884, 3.379, 3.159], [5.665, 5.985, 9.311], [6.087, 1.912, 8.814], [4.443, 4.212, 4.786], [7.285, 2.491, 1.101], [3.912, 1.476, 3.879], [6.291, 2.434, 4.17], [1.396, 7.263, 2.364]], "Si": [[2.706, 3.046, 9.715], [4.293, 5.677, 0.371], [9.521, 4.41, 6.959], [9.135, 9.663, 8.179], [4.319, 7.825, 6.876], [9.478, 0.354, 5.245], [4.465, 8.341, 4.151], [3.74, 5.737, 5.133], [5.336, 1.092, 4.606], [6.096, 3.94, 4.915], [2.662, 8.034, 1.654], [5.787, 5.929, 2.83], [2.399, 5.427, 7.874], [9.636, 6.624, 8.774], [9.633, 7.15, 1.909], [0.729, 3.013, 2.113], [8.631, 4.937, 3.836], [6.963, 1.093, 0.176]]}}, "run_times": ["a learned potential's quench at 7 K/ps in LAMMPS, 4 melts to a run, 4 runs (400 to 404 atoms): 5,325 to 5,374 s each on 4 vCPUs (AMD EPYC, Intel Xeon).", "a learned potential's quench of 6 small cells in LAMMPS (80 atoms): 237 s on 4 vCPUs (Intel Xeon).", "r²SCAN relaxation, 6 runs (79 to 80 atoms): 25 to 41 s each on 16 vCPUs (AMD EPYC, Intel Xeon).", "r²SCAN single point, 6 runs (79 to 80 atoms): 6 to 15 s each on 16 vCPUs (AMD EPYC, Intel Xeon).", "HSE06 single point, 6 runs (79 to 80 atoms): 14 to 33 s each on 16 vCPUs (AMD EPYC, Intel Xeon)."]}